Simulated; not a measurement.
{"material": "Pm-3m LaSn₃(111) on R-3m Bi₂Te₃(0001)", "family": "metals on semiconductors and insulators", "design": {"substrate": "Bi2Te3", "film": "LaSn3", "fit": 1}, "method": "One abrupt interface between two stoichiometric slabs in vacuum, at 0 K, with the film strained to the substrate. Indices are on the axes of each space group's standard setting. Each crystal was relaxed beforehand in r²SCAN+rVV10 in VASP. The learned potential PET-MAD ranked its faces and endings, and with D3 chose the arrangement, and but for magnetic metals and some other magnets set the film's thinning and inner displacements and each slab's far face, which DFT holds as they are. r²SCAN+rVV10 in our DFT code (PAW, 480 eV, dipole correction) relaxed up to 6 Å on each side of the interface, and the same atoms of each slab alone, for up to three pairs of endings. The values are those of the pair with the highest work of separation less the cost of its two cuts, which is the potential's less what the bare slabs gain in DFT. Band edges are those of the unstrained bulk crystals in HSE06, plus any spin–orbit shift, lined up by the atoms' potentials in each slab's middle, and followed to the interface along any field there. The spin–orbit shifts of Bi₂Te₃ are HSE06's own, on that build. They're how far the whole zone's edges move, against the mean potential, when the coupling is turned on.", "check_against_measurements": {"summary": "The barriers were compared with published measurements on 249 pairs, whatever face was measured and with a pair's two barriers related by its measured gap, and were 0.45 eV off for electrons and 0.53 for holes (root mean square), with the largest misses on wide gaps. Their differences between two substrates under one metal beat predicting none, though for electrons only narrowly without the gaps of over 5 eV, but those between two metals on one substrate didn't: they were 0.44 eV off against 0.38, though 70% of those measured at 0.2 eV or more had the right sign. The works were compared with those of 62 pairs, mostly from liquid drops on ceramics or glass and then raised by 28% (the median by which the solid metals' calculated surface energies exceed their liquids' measured surface tensions), and were 0.76 J/m² too high on average, most of all on nitrides, SiC and diamond, and their differences were worse than predicting none (1.04 against 0.54 J/m²). The dipole is unchecked. Where two metals' barriers were calculated to differ by 0.65 eV or more, the measured difference was typically a third of that, so a ranking of metals is the calculation's, and may not hold in real contacts. The 25 electron barriers that were calculated at 0.6 eV or less, with 1.5 eV or more for holes, were 0.5 eV too low on average. About a fifth of the library was added after this comparison: most of its magnets, ordered alloys and semimetals, every crystal of over 24 atoms, and those with Pr, Nd or a noble gas. Eleven electron barriers with those metals, seven of them Cr's, were then 0.77 eV off, or 0.43 without Cr on BN, which was 2.2 eV too low. Three more were stopped unfinished.", "properties": {"electron barrier": {"bar": "missed, with an error in a change of substrate of 0.63 eV, against a bar of 0.40 and 1.31 for predicting no change", "least_change_taken_as_resolved": "0.65 eV"}, "hole barrier": {"bar": "missed, with an error in a change of substrate of 0.80 eV, against a bar of 0.40 and 1.71 for predicting no change", "least_change_taken_as_resolved": "0.8 eV"}}, "failed": {"a barrier's change between two metals on one substrate": "an error of 0.44 eV, against a bar of 0.40 and 0.38 for predicting no change", "work of separation": "an error in a change of 1.04 J/m², against a bar of 0.45 and 0.54 for predicting no change"}}, "known_limit": "Against measurements of liquid metals on crystals with a gap, this method's works of separation did worse than predicting no change. They are those of ideal, clean faces, and can be many times the measured ones, above all on diamond, SiC and nitrides. Our DFT code often warns that a k-mesh, which is shifted off Γ, lacks the crystal's symmetry. For 107 bulk crystals with that warning, the HSE06 gaps were within 0.1 eV of VASP's. Its effect on the slabs is untested.", "warnings": ["Nothing tests how far the two crystals would react in time, or whether this interface could be grown. Other faces, endings or oxygen contents can give very different values."], "caution": "Some of these results are doubtful; see the notes after them.", "substrate": {"formula": "Bi2Te3", "space_group": "R-3m", "lattice_lengths_A": [4.393, 4.393, 31.582], "face": "(0001)", "cells_in_the_ending": 1, "outer_planes_before_relaxing": "Te, Bi at 1.7 Å", "on_the_relaxed_bare_face": "each element's outermost atom lies at a depth of 0.0 Å for Te and 1.7 Å for Bi", "hse06_gap_eV": 0.08, "r2scan_rvv10_gap_without_spin_orbit_coupling_eV": 0.72, "spin_orbit_coupling_included": true, "bare_ionisation_energy_eV": 5.3, "bare_electron_affinity_eV": 5.21}, "film": {"formula": "LaSn3", "space_group": "Pm-3m", "lattice_lengths_A": [4.781, 4.781, 4.781], "face": "(111)", "cells_in_the_ending": 1, "outer_planes_before_relaxing": "LaSn₃, LaSn₃ at 2.8 Å", "on_the_relaxed_bare_face": "each element's outermost atom lies at a depth of 0.0 Å for Sn and 0.2 Å for La", "note": "The lattice lengths are the unstrained crystal's, and the bare levels the strained film's.", "bare_work_function_eV": 3.73}, "fit": "3 cells of LaSn₃(111) on 7 of Bi₂Te₃(0001), with [11-2] along [41-50], in 117.0 Å² and 165 atoms; the film is strained by −0.8% and −0.8% in the plane and +0.8% along its normal", "values": {"electron_barrier_eV": null, "hole_barrier_eV": null, "work_of_separation_J_per_m2": 0.5, "shortest_distance_across_A": 3.3, "interface_dipole_eV": null}, "standard_errors": {"electron_barrier_eV": null, "hole_barrier_eV": null, "interface_dipole_eV": null}, "definitions": {"electron_barrier_eV": "The substrate's conduction edge less the Fermi level.", "hole_barrier_eV": "The Fermi level less the substrate's valence edge.", "work_of_separation_J_per_m2": "The energy to part the interface into two relaxed slabs, with the film still strained.", "shortest_distance_across_A": "The shortest distance between an atom of the substrate and one of the film.", "interface_dipole_eV": "How far joining raises the film's levels against the substrate's, from where a common vacuum level puts them.", "standard_errors": "Rough allowances for tied endings, a field in a slab, charge in r²SCAN's bands or a semimetal's gap on the k-mesh. They aren't statistical, and leave out the method's own error."}, "search": ["the learned potential PET-MAD, with D3's dispersion, relaxed 32 placings, and has a work of separation of 0.61 J/m² for this one", "Bi₂Te₃ ends, before relaxing and in one cell of its face, in Te, Bi at 1.7 Å", "LaSn₃ ends, before relaxing and in one cell of its face, in LaSn₃, LaSn₃ at 2.8 Å"], "other_endings": [], "bonding": "shortest distance across 3.30 Å (La–Te, the film's atom first); contacts within 1.17 times their covalent radii and 0.7 Å of both atoms' shortest: La–Te 6.0 per nm² at 3.30–3.88 Å", "structure": {"cell_A": [[-2.197, 11.414, 0.0], [-8.786, -7.609, 0.0], [0.0, 0.0, 56.0]], "symbols": "Te Bi Te Bi Te Te Bi Te Bi Te Te Bi Te Bi Te Te Bi Te Bi Te Te Bi Te Bi Te Te Bi Te Bi Te Te Bi Te Bi Te Te Bi Te Bi Te Te Bi Te Bi Te Te Bi Te Bi Te Te Bi Te Bi Te Te Bi Te Bi Te Te Bi Te Bi Te Te Bi Te Bi Te Te Bi Te Bi Te Te Bi Te Bi Te Te Bi Te Bi Te Te Bi Te Bi Te Te Bi Te Bi Te Te Bi Te Bi Te Te Bi Te Bi Te La Sn Sn Sn La Sn Sn Sn La Sn Sn Sn La Sn Sn Sn La Sn Sn Sn La Sn Sn Sn La Sn Sn Sn La Sn Sn Sn La Sn Sn Sn La Sn Sn Sn La Sn Sn Sn La Sn Sn Sn La Sn Sn Sn La Sn Sn Sn La Sn Sn Sn", "substrate_atoms": 105, "positions_from_the_learned_potential_A": [[-6.58, -3.8, 6.68], [-4.39, -2.53, 8.39], [-6.59, -1.26, 10.45], [-6.59, -3.8, 12.49], [-4.39, -2.54, 14.21], [-6.59, -1.27, 17.22], [-4.39, -0.0, 18.94], [-4.39, -2.54, 20.98], [-6.59, -1.27, 23.02], [-4.39, -0.0, 24.74], [-4.39, -2.54, 27.75], [-6.59, -1.27, 29.47], [-6.55, -3.78, 31.61], [-4.37, -2.55, 33.52], [-6.6, -1.26, 35.2], [-8.78, 0.0, 6.68], [-6.58, 1.27, 8.39], [-8.78, 2.54, 10.45], [-8.79, 0.0, 12.49], [-6.59, 1.27, 14.21], [-8.79, 2.54, 17.22], [-6.59, 3.8, 18.94], [-6.59, 1.27, 20.98], [-8.79, 2.54, 23.02], [-6.59, 3.8, 24.74], [-6.59, 1.27, 27.75], [-8.79, 2.54, 29.47], [-8.81, -0.05, 31.6], [-6.61, 1.31, 33.52], [-8.88, 2.57, 35.4], [-4.39, 0.0, 6.68], [-2.19, 1.27, 8.39], [-4.39, 2.54, 10.45], [-4.39, 0.0, 12.49], [-2.2, 1.27, 14.21], [-4.39, 2.54, 17.22], [-2.2, 3.8, 18.94], [-2.2, 1.27, 20.98], [-4.39, 2.54, 23.02], [-2.2, 3.8, 24.74], [-2.2, 1.27, 27.75], [-4.39, 2.54, 29.47], [-4.44, 0.03, 31.61], [-2.19, 1.27, 33.58], [-4.44, 2.63, 35.29], [-6.58, 3.81, 6.68], [-4.39, 5.08, 8.39], [-6.59, 6.34, 10.45], [-6.59, 3.8, 12.49], [-4.39, 5.07, 14.21], [-6.59, 6.34, 17.22], [-4.39, 7.61, 18.94], [-4.39, 5.07, 20.98], [-6.59, 6.34, 23.02], [-4.39, 7.61, 24.74], [-4.39, 5.07, 27.75], [-6.59, 6.34, 29.47], [-6.63, 3.81, 31.51], [-4.4, 5.07, 33.4], [-6.5, 6.32, 35.29], [-10.98, 3.81, 6.68], [-8.78, 5.08, 8.39], [-8.78, -5.07, 10.45], [-8.79, -7.61, 12.49], [-8.79, 5.07, 14.21], [-8.79, -5.07, 17.22], [-6.59, -3.8, 18.94], [-8.79, 5.07, 20.98], [-8.79, -5.07, 23.02], [-6.59, -3.8, 24.74], [-8.79, 5.07, 27.75], [-8.79, -5.07, 29.47], [-0.01, 0.0, 31.61], [-8.8, 5.05, 33.57], [-8.79, -5.15, 35.39], [-2.19, 3.81, 6.68], [-8.78, -2.53, 8.39], [-2.19, 6.34, 10.45], [-2.2, 3.8, 12.49], [-8.79, -2.54, 14.21], [-2.2, 6.34, 17.22], [-8.79, -0.0, 18.94], [-8.79, -2.54, 20.98], [-2.2, 6.34, 23.02], [-8.79, -0.0, 24.74], [-8.79, -2.54, 27.75], [-2.2, 6.34, 29.47], [-2.19, 3.77, 31.51], [-8.83, -2.56, 33.51], [-2.27, 6.26, 35.29], [-4.39, 7.61, 6.68], [-2.19, 8.88, 8.39], [-2.19, -1.26, 10.45], [-4.39, 7.61, 12.49], [-2.2, 8.88, 14.21], [-2.2, -1.27, 17.22], [-0.0, -0.0, 18.94], [-2.2, 8.88, 20.98], [-2.2, -1.27, 23.02], [-0.0, -0.0, 24.74], [-2.2, 8.88, 27.75], [-2.2, -1.27, 29.47], [-4.38, 7.64, 31.51], [-2.23, 8.89, 33.59], [-2.15, -1.22, 35.41], [-0.78, 3.83, 49.13], [-5.06, 0.13, 49.32], [-2.04, 0.71, 49.31], [-4.05, 3.04, 49.31], [-4.45, 5.1, 46.48], [-2.3, 2.52, 46.57], [-5.48, 1.91, 46.57], [-1.16, 5.81, 46.57], [-3.71, 1.3, 43.8], [-8.1, -2.5, 43.8], [-2.61, 4.47, 43.8], [-0.41, 1.94, 43.8], [-0.78, 3.81, 41.15], [-5.16, 0.06, 41.08], [-1.84, 0.66, 40.96], [-4.09, 3.25, 40.92], [-4.44, 5.1, 37.84], [-2.31, 2.51, 38.33], [-5.47, 1.89, 38.35], [-1.13, 5.83, 38.36], [-2.98, -2.51, 49.13], [-7.26, -6.21, 49.32], [-6.43, 5.79, 49.31], [-6.24, -3.31, 49.31], [-6.64, -1.24, 46.48], [-4.5, -3.82, 46.57], [-7.67, -4.44, 46.57], [-3.36, -0.53, 46.57], [-5.91, -5.04, 43.8], [-1.51, -1.24, 43.8], [-4.81, -1.87, 43.8], [-4.81, 7.01, 43.8], [-2.96, -2.49, 41.15], [-7.39, -6.34, 40.96], [-6.23, 5.73, 40.91], [-6.25, -3.16, 41.08], [-6.63, -1.24, 38.43], [-4.51, -3.82, 38.36], [-7.57, -4.43, 38.37], [-3.38, -0.45, 38.37], [-7.37, 2.57, 49.13], [-2.86, 6.47, 49.32], [-8.63, -0.55, 49.31], [-1.85, 9.38, 49.31], [-0.06, 0.03, 46.48], [-8.89, 1.25, 46.57], [-3.28, 8.25, 46.57], [-7.75, 4.54, 46.57], [-1.51, 7.64, 43.8], [-5.91, 3.84, 43.8], [-9.2, 3.2, 43.8], [-7.0, 0.67, 43.8], [-7.4, 2.58, 41.15], [-3.01, 6.34, 40.92], [-8.49, -0.61, 41.07], [-1.9, 9.58, 40.97], [-0.04, 0.03, 37.97], [-8.93, 1.17, 38.37], [-3.26, 8.24, 38.33], [-7.74, 4.56, 38.34]], "relaxed_positions_A": [[-6.58, -3.8, 6.68], [-4.39, -2.53, 8.39], [-6.59, -1.26, 10.45], [-6.59, -3.8, 12.49], [-4.39, -2.54, 14.21], [-6.59, -1.27, 17.22], [-4.39, 0.0, 18.94], [-4.39, -2.54, 20.98], [-6.59, -1.27, 23.02], [-4.39, 0.0, 24.74], [-4.39, -2.54, 27.75], [-6.59, -1.27, 29.47], [-6.55, -3.79, 31.57], [-4.34, -2.55, 33.52], [-6.6, -1.26, 35.2], [-8.78, 0.0, 6.68], [-6.58, 1.27, 8.39], [-8.78, 2.54, 10.45], [-8.79, 0.0, 12.49], [-6.59, 1.27, 14.21], [-8.79, 2.54, 17.22], [-6.59, 3.8, 18.94], [-6.59, 1.27, 20.98], [-8.79, 2.54, 23.02], [-6.59, 3.8, 24.74], [-6.59, 1.27, 27.75], [-8.79, 2.54, 29.47], [-8.8, -0.04, 31.56], [-6.61, 1.32, 33.52], [-8.84, 2.57, 35.37], [-4.39, 0.0, 6.68], [-2.19, 1.27, 8.39], [-4.39, 2.54, 10.45], [-4.39, 0.0, 12.49], [-2.2, 1.27, 14.21], [-4.39, 2.54, 17.22], [-2.2, 3.8, 18.94], [-2.2, 1.27, 20.98], [-4.39, 2.54, 23.02], [-2.2, 3.8, 24.74], [-2.2, 1.27, 27.75], [-4.39, 2.54, 29.47], [-4.42, 0.03, 31.56], [-2.17, 1.26, 33.56], [-4.4, 2.62, 35.27], [-6.58, 3.81, 6.68], [-4.39, 5.08, 8.39], [-6.59, 6.34, 10.45], [-6.59, 3.8, 12.49], [-4.39, 5.07, 14.21], [-6.59, 6.34, 17.22], [-4.39, 7.61, 18.94], [-4.39, 5.07, 20.98], [-6.59, 6.34, 23.02], [-4.39, 7.61, 24.74], [-4.39, 5.07, 27.75], [-6.59, 6.34, 29.47], [-6.62, 3.8, 31.51], [-4.4, 5.07, 33.41], [-6.53, 6.31, 35.27], [-10.98, 3.81, 6.68], [-8.78, 5.08, 8.39], [-8.78, -5.07, 10.45], [-8.79, -7.61, 12.49], [-8.79, 5.07, 14.21], [-8.79, -5.07, 17.22], [-6.59, -3.8, 18.94], [-8.79, 5.07, 20.98], [-8.79, -5.07, 23.02], [-6.59, -3.8, 24.74], [-8.79, 5.07, 27.75], [-8.79, -5.07, 29.47], [0.0, 0.0, 31.53], [-8.82, 5.06, 33.57], [-8.8, -5.12, 35.38], [-2.19, 3.81, 6.68], [-8.78, -2.53, 8.39], [-2.19, 6.34, 10.45], [-2.2, 3.8, 12.49], [-8.79, -2.54, 14.21], [-2.2, 6.34, 17.22], [-8.79, 0.0, 18.94], [-8.79, -2.54, 20.98], [-2.2, 6.34, 23.02], [-8.79, 0.0, 24.74], [-8.79, -2.54, 27.75], [-2.2, 6.34, 29.47], [-2.17, 3.79, 31.5], [-8.83, -2.56, 33.52], [-2.28, 6.31, 35.28], [-4.39, 7.61, 6.68], [-2.19, 8.88, 8.39], [-2.19, -1.26, 10.45], [-4.39, 7.61, 12.49], [-2.2, 8.88, 14.21], [-2.2, -1.27, 17.22], [0.0, 0.0, 18.94], [-2.2, 8.88, 20.98], [-2.2, -1.27, 23.02], [0.0, 0.0, 24.74], [-2.2, 8.88, 27.75], [-2.2, -1.27, 29.47], [-4.39, 7.64, 31.51], [-2.2, 8.91, 33.57], [-2.14, -1.23, 35.38], [-0.74, 3.82, 49.19], [-5.02, 0.12, 49.38], [-1.99, 0.7, 49.37], [-4.0, 3.02, 49.37], [-4.4, 5.09, 46.54], [-2.25, 2.51, 46.63], [-5.43, 1.89, 46.63], [-1.12, 5.8, 46.63], [-3.66, 1.29, 43.86], [-8.06, -2.52, 43.86], [-2.57, 4.46, 43.86], [-0.37, 1.92, 43.86], [-0.76, 3.82, 41.16], [-5.14, 0.07, 41.1], [-1.86, 0.67, 41.03], [-4.07, 3.22, 40.99], [-4.45, 5.11, 38.05], [-2.36, 2.5, 38.32], [-5.46, 1.91, 38.4], [-1.16, 5.85, 38.39], [-2.93, -2.52, 49.19], [-7.21, -6.22, 49.38], [-6.38, 5.77, 49.37], [-6.2, -3.32, 49.37], [-6.6, -1.25, 46.54], [-4.45, -3.83, 46.63], [-7.63, -4.45, 46.63], [-3.32, -0.54, 46.63], [-5.86, -5.05, 43.86], [-1.47, -1.25, 43.86], [-4.76, -1.88, 43.86], [-4.76, 7.0, 43.86], [-2.95, -2.49, 41.16], [-7.34, -6.32, 41.05], [-6.23, 5.72, 40.98], [-6.23, -3.18, 41.11], [-6.65, -1.23, 38.49], [-4.54, -3.83, 38.38], [-7.54, -4.45, 38.38], [-3.42, -0.38, 38.35], [-7.33, 2.55, 49.19], [-2.82, 6.46, 49.38], [-8.58, -0.57, 49.37], [-1.8, 9.36, 49.37], [-0.01, 0.01, 46.54], [-8.84, 1.24, 46.63], [-3.23, 8.23, 46.63], [-7.71, 4.53, 46.63], [-1.47, 7.63, 43.86], [-5.86, 3.82, 43.86], [-9.16, 3.19, 43.86], [-6.96, 0.65, 43.86], [-7.38, 2.57, 41.17], [-2.98, 6.37, 41.0], [-8.48, -0.61, 41.1], [-1.87, 9.52, 41.04], [-0.07, 0.04, 38.3], [-8.99, 1.14, 38.36], [-3.23, 8.21, 38.32], [-7.76, 4.6, 38.35]], "largest_force_eV_per_A": 0.043}, "notes_on_the_results": {"warnings": ["Spin–orbit coupling may close or invert Bi₂Te₃'s gap, so its edges may be out by a few tenths of an eV.", "The Fermi level has reached r²SCAN's own conduction band, whose carriers hold it back, so the barriers are less sure. The edges are read just behind the relaxed atoms.", "The comparison with measurements had no search of the whole zone, and took every spin–orbit shift from r²SCAN, so it doesn't test how the edges of Bi₂Te₃ are found here."], "why_null": "Values of electron_barrier_eV, hole_barrier_eV and interface_dipole_eV that aren't known to be sound are left out."}, "run_times": ["structure search with the learned potential PET-MAD and D3 (165 atoms): 174 s on 16 vCPUs (AMD EPYC).", "r²SCAN+rVV10 potentials and edges of a bulk crystal in our DFT code (5 atoms): 7 s on 16 vCPUs (AMD EPYC).", "HSE06 band edges of a bulk crystal in our DFT code (5 atoms): 10 s on 16 vCPUs (AMD EPYC).", "r²SCAN+rVV10 relaxation of a slab in our DFT code, 3 runs (60 to 165 atoms): 43 to 807 s each on 16 vCPUs (AMD EPYC, Intel Xeon).", "r²SCAN+rVV10 single point of a slab in our DFT code (165 atoms): 534 s on 60 vCPUs (AMD EPYC).", "r²SCAN+rVV10 single point of a slab in our DFT code, 2 runs (60 to 105 atoms): 114 to 176 s each on 16 vCPUs (AMD EPYC).", "HSE06 band edges of Bi₂Te₃, at listed points and over the zone, in our DFT code (5 atoms): 14 s on 16 vCPUs (AMD EPYC).", "HSE06 band edges of Bi₂Te₃ over the zone, without and with spin–orbit coupling, each started from r²SCAN, in our DFT code (5 atoms): 174 s on 16 vCPUs (Intel Xeon)."]}